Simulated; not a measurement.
{"formula": "NaRa4Sb3O12", "space_group": "Im-3m", "property": "band gap", "method": {"name": "HSE06, without phonons or spin–orbit coupling, but for the values that name the coupling", "program": "dft", "known_error": "In our tests on 31 oxides and halides of Zn, Cd, Ga, In, Ge, Sn or Sb, HSE06's gap was nearly always narrower than the measured one, by 0.55 eV on average."}, "notes": ["Whether the gap is direct is left open, since the calculated cell is nearly 4 copies of a smaller one, whose bands it folds together.", "The change that spin–orbit coupling makes to the gap is from HSE06 made self-consistent with it.", "The remaining notes are on the crystal's structure and ground state.", "Nearly all the compounds of Ra from which the hull is built are copies of like elements' compounds, so a missing competing phase is likelier than usual."], "structure": {"cell": {"a": 8.422}, "sites": [["Na", "2a", 0, 0, 0], ["Ra", "8c", 0.25, 0.25, 0.25], ["Sb", "6b", 0, 0.5, 0.5], ["O", "12d", 0.25, 0, 0.5], ["O", "12e", 0.2752, 0, 0]], "relaxed_in": "r²SCAN", "starting_structure": "a guess, made by putting other elements into another crystal's structure, with its cell estimated from like compounds, by learned potentials and a fit to DFT's volumes"}, "values": {"band_gap_eV": 3.31, "gap_type": null, "least_direct_gap_eV": null, "band_gap_with_spin_orbit_eV": 3.31}, "ground_state": {"method": "r²SCAN", "program": "dft", "energy_above_hull_meV_per_atom": 0, "band_gap_eV": 2.3, "band_gap_with_spin_orbit_eV": 2.3, "magnetic_order": "none"}, "run_times": {"this_property": ["HSE06 single point (20 atoms, 32 k-points): 22 s on 16 vCPUs (Intel Xeon).", "HSE06 single point with band energies (20 atoms, 3×3×3 k-mesh, bands at 1 k-point): 15 s on 32 vCPUs (Intel Xeon).", "HSE06+SOC single point with band energies (20 atoms, 3×3×3 k-mesh, bands at 1 k-point): 16 min on 16 vCPUs (Intel Xeon).", "Together these used 4.4 vCPU-hours."]}}